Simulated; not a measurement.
{"reaction": "Mo((CH3)3CN)2(N(CH3)2)2 + OH → Mo(CH3C(CH2)(CH3)N)((CH3)3CN)(N(CH3)2)2 + H2O", "what": "Abstraction in the gas: OH takes H from C.", "abbreviations": {"(CH3)3CN": "tert-butylimido, bound by N"}, "about": "One reaction of two uncharged molecules in the gas. The first is a precursor for atomic layer or chemical vapour deposition, a fragment of one or the product of its earlier exchanges, and the other a co-reactant, etchant, by-product or radical that it may meet. Such reactions run where doses overlap, and are only analogues of those on a surface. The reaction was listed by rule, so the same pair may react faster in another way, and its molecules may never have been made. Each is taken as a monomer, though some, such as BH3 and many of Al's, dimerise. Formulas show which atoms are joined, and no multiple bonds.", "method": {"program": "PySCF 2.15.1, in Gaussian basis sets with density fitting. Elements beyond Kr have scalar-relativistic core potentials, and lighter ones no relativity.", "search": "The learned potential OrbMol-v2 searched each molecule's shapes, conformers and spins. It sought the path from random guesses with the bonds half made, and by drawing the free molecules together, and followed each saddle down on both sides. Isomers of one complex are taken to interconvert freely.", "structures": "The lowest few forms of each molecule and the lowest path's saddles were relaxed in ωB97X-D3(BJ), in def2-TZVP with def2-SVP on C and H. So were that path's intermediates, and the reactants' complex and the deepest one where the potential binds them by over 34 kJ/mol, in one whole spin. That functional also gave the harmonic vibrations (by finite differences), the dipoles, the Mayer bond orders and the Hirshfeld charges, whose free atoms are spherical, spin-restricted Hartree–Fock ones.", "energies": "Single points on those structures in def2-TZVPD, with no counterpoise correction. ωB97M-V is the main method, and each molecule has the spin that is lowest in it. Open shells are unrestricted, and so is a singlet saddle, pair's complex or molecule with a partly filled d shell, where ωB97X-D3(BJ) finds that lower. Those states were tested for stability only in that functional, from which the others start. The d⁰ molecules of Cr, Ru and Os were tested too, unless a doubt says otherwise, but are taken as open shells only where all four functionals prefer that by 8 kJ/mol or more, since exact exchange favours it. Other singlet molecules are restricted and untested. r²SCAN has no exact exchange, and usually puts barriers too low. Spin–orbit coupling is left out, but for the levels of free O, OH and halogen atoms, which are from separate first-order PBE0 runs in our DFT code.", "thermal_terms": "Ideal gases at 1 bar, of rigid rotors with unscaled harmonic vibrations, each in one conformer. The entropy of modes under about 100 cm⁻¹ is damped by Grimme's formula. All the methods share these terms.", "rates": "Transition-state theory from the free reactants over each saddle, with Eckart's tunnelling. That is in series with their meeting, as hard spheres 5 Å across, and with the products' parting, by detailed balance with such a meeting (or for a single product, with its falling apart at kT/h). They're forward rates, in the limit of high pressure, with any complex in a steady state. An error of 10 kJ/mol changes one eightfold at 300 °C. The shared entropies' error can be tenfold too, and isn't in the spread."}, "known_errors": ["Against measurements on small molecules, ωB97M-V missed three of our five marks. Its reaction enthalpies are off by 7 kJ/mol on average (8%) in 27 cases with no transition metal, which passed, and by 20 (24%) in 14 with one, which missed. Its 16 rates of abstraction are off threefold on average, which passed. Its 12 other rates are off twentyfold, and their changes between like cases by 106%, which missed. The worst are its only two of transition metals: Ti(NMe2)4 with NH3 is ten million times too slow, for no known reason, and Fe(CO)4 with H2, which changes spin, 20,000 times too fast. Its 20 activation energies are off by 7 kJ/mol (42%), which missed. In that order CCSD(T), which lacks that Ti case, is off by 6%, 16%, elevenfold, eightfold and 21%. Four more cases have no calculated rate. Nearly all the rates are of silanes and germanes, and none is of Mo, W, Ru, Rh or Ir, nor of an exchange between centres, a silylation, an addition to an oxo or a transfer of O.", "In 47 random cases with a rate, most of them small, a separate search from other random starts gave one over ten times higher in 1 (2%), by 300,000 times, and over ten times lower in 2.", "DFT refines only the potential's lowest saddle for a stage, unless that fails. "], "molecules": {"Mo((CH3)3CN)2(N(CH3)2)2": {"spin": "singlet", "reacting_bonds": ["C–H 1.10 Å, order 0.97"], "charges_e": ["Mo +0.76", "C -0.12"], "dipole_D": 0.44, "symmetry_number": 2}, "OH": {"spin": "doublet", "dipole_D": 1.75, "symmetry_number": 1}, "Mo(CH3C(CH2)(CH3)N)((CH3)3CN)(N(CH3)2)2": {"spin": "doublet", "charges_e": ["Mo +0.76"], "dipole_D": 0.24, "symmetry_number": 1}, "H2O": {"spin": "singlet", "reacting_bonds": ["O–H 0.96 Å, order 1.00"], "dipole_D": 2.05, "symmetry_number": 2}}, "reaction_enthalpy_at_298_K_kJ_mol": {"ωB97M-V": -59.5, "PW6B95-D3(BJ)": -60.7, "PBE0-D3(BJ)": -63.5, "r²SCAN-D4": -70.9, "range": "11.4 kJ/mol, 18% of their mean size", "signs": "agree"}, "of_which_zero_point_kJ_mol": -4.9, "reaction_entropy_at_298_K_J_mol_K": 19.2, "ωB97M-V_reaction_free_energy_at_1_bar_kJ_mol": {"100 °C": -66.7, "200 °C": -68.9, "300 °C": -71.1, "400 °C": -73.4}, "paths": [{"whole_spin": "doublet", "tries": 224, "path": "The lowest found. A lower one may exist.", "stages": [{"saddle_between": "the reactants' complex and the products' complex, by descents on the potential, whose saddle is like this one", "imaginary_mode_cm-1": "1232i", "enthalpy_over_the_free_reactants_at_298_K_kJ_mol": {"ωB97M-V": -16.3, "PW6B95-D3(BJ)": -24.2, "PBE0-D3(BJ)": -30.6, "r²SCAN-D4": -43.6, "range": "27.3 kJ/mol, 95% of their mean size", "signs": "agree"}, "of_which_zero_point_kJ_mol": -3.8, "entropy_at_298_K_J_mol_K": -158.8, "parting": ["C–H 1.23 Å, order 0.66"], "forming": ["O–H 1.29 Å, order 0.41"], "charge_on_the_first_reactants_atoms_e": 0.15, "spin_on_them": 0.41, "structure_Å": "Mo 0.00 0.00 0.00; C -2.30 2.75 -1.87; H -2.54 3.76 -2.25; H -2.99 2.51 -1.05; H -2.47 2.03 -2.69; C -0.85 2.67 -1.39; C 0.12 3.03 -2.53; H 1.16 2.94 -2.18; H -0.02 2.34 -3.37; H -0.05 4.06 -2.88; C -0.63 3.62 -0.21; H 0.39 3.61 0.17; H -0.98 4.65 -0.40; H -1.32 3.24 0.73; N -0.59 1.32 -0.96; C 3.12 2.00 0.49; H 3.50 1.37 -0.33; H 2.39 2.71 0.06; H 3.96 2.57 0.91; C 2.46 1.13 1.57; C 3.48 0.13 2.14; H 4.32 0.67 2.62; H 3.00 -0.51 2.89; H 3.89 -0.50 1.34; C 1.87 2.00 2.68; H 1.41 1.37 3.46; H 2.66 2.60 3.16; H 1.10 2.68 2.29; N 1.38 0.37 0.97; C -0.11 -1.65 -2.52; H -0.84 -0.86 -2.74; H 0.70 -1.60 -3.27; H -0.61 -2.63 -2.64; N 0.42 -1.50 -1.17; C 1.42 -2.49 -0.85; H 1.00 -3.51 -0.89; H 2.28 -2.45 -1.55; H 1.81 -2.33 0.17; C -2.81 -0.53 0.82; H -2.93 -0.10 -0.19; H -3.11 -1.60 0.76; H -3.52 -0.02 1.49; N -1.44 -0.38 1.28; C -1.25 -0.86 2.64; H -0.22 -0.68 2.97; H -1.45 -1.95 2.72; H -1.94 -0.34 3.34; O -1.97 2.66 1.70; H -1.67 1.74 1.53"}], "lowest_complexes_found": [{"what": "the reactants' complex", "enthalpy_over_the_free_reactants_at_298_K_kJ_mol": {"ωB97M-V": -155.5, "PW6B95-D3(BJ)": -154.9, "PBE0-D3(BJ)": -149.1, "r²SCAN-D4": -166.0, "range": "16.9 kJ/mol, 11% of their mean size", "signs": "agree"}, "entropy_at_298_K_J_mol_K": -151.9, "parting": ["C–H 1.10 Å, order 0.96"], "forming": ["O–H 3.59 Å, order 0.00"], "other_bonds_between_the_two": ["Mo–O 1.98 Å, order 0.90"], "charge_on_the_first_reactants_atoms_e": 0.28, "spin_on_them": 0.98}]}], "rates": {"°C": [100, 200, 300, 400], "log10_rate_constant_cm3_per_molecule_and_s": {"ωB97M-V": [-12.4, -12.7, -12.9, -12.9], "PW6B95-D3(BJ)": [-11.3, -11.8, -12.1, -12.3], "PBE0-D3(BJ)": [-10.4, -11.1, -11.5, -11.8], "r²SCAN-D4": [-9.3, -9.8, -10.4, -10.8], "range": [3.1, 2.9, 2.5, 2.1]}, "ωB97M-V_log10_chance_per_collision": [-3.2, -3.5, -3.7, -3.8], "ωB97M-V_limited_at_300_°C_by": "a saddle", "ωB97M-V_tunnelling_factor_at_the_highest_saddle": [1.0, 1.0, 1.0, 1.0]}, "doubts": ["Some of these results are doubtful; see the notes after them."], "notes_on_the_results": {"doubts": ["In ωB97X-D3(BJ) Mo(CH3C(CH2)(CH3)N)((CH3)3CN)(N(CH3)2)2 has a doublet form at least 55 kJ/mol lower, in which a new C–N bond has formed, so it may not last.", "Its highest saddle lies below the free reactants in electronic energy, where transition-state theory overstates the rate. No barrier was sought on the way into the complex before it."]}, "run_times": ["search over shapes, conformers and spins, with the learned potential OrbMol-v2, 2 runs (46 to 47 atoms): 395 to 580 s each on 16 vCPUs (AMD EPYC).", "ωB97X-D3(BJ) relaxations and vibrations, and single points in four functionals, in PySCF, 2 runs (46 to 47 atoms): 9,578 to 18,561 s each on 32 vCPUs (Intel Xeon).", "search over shapes, conformers and spins, with the learned potential OrbMol-v2, 2 runs (2 to 3 atoms): 9 to 13 s each on 4 vCPUs (Intel Xeon).", "ωB97X-D3(BJ) relaxations and vibrations, and single points in four functionals, in PySCF, 2 runs (2 to 3 atoms): 7 to 18 s each on 4 vCPUs (AMD EPYC).", "search for a reaction's path, with the learned potential OrbMol-v2 (49 atoms): 3,351 s on 16 vCPUs (AMD EPYC).", "ωB97X-D3(BJ) saddle search and vibrations, and single points in four functionals, in PySCF (49 atoms): 17,188 s on 32 vCPUs (AMD EPYC).", "ωB97X-D3(BJ) relaxation of a complex, its vibrations, and single points in four functionals, in PySCF (49 atoms): 33,203 s on 32 vCPUs (AMD EPYC).", "search for a reaction's path, with the learned potential OrbMol-v2 (49 atoms): 1,372 s on 32 vCPUs (Intel Xeon)."]}